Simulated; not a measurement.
{"property": "local vibrational modes of a defect", "host": "α-Al₂O₃", "formula": "Al2O3", "defect": "C on a site of O", "symbol": "C_O", "charge": "+2", "space_group_of_the_host": "R-3c", "series": ["Local modes of an atom on a site of O in α-Al₂O₃", "Local modes of C_O in α-Al₂O₃, by charge", "Local modes of C_O(+2) across hosts"], "method": "Every value is calculated by DFT, and not measured, in the plane-wave PAW program VASP 6.6.1, and is in the meta-GGA r²SCAN unless it's under another method's name. The cell has 80 sites, on the lattice of r²SCAN in our DFT code, with one mean-value k-point, a cutoff of 500 eV and the PAW files Al, C_GW_new and O_GW_new. Its charge has a uniform background, and its forces no correction for that. Each run began with a rough one in PBEsol, from neutral atoms, whose mismatch in charge can set off a BRMIX warning there. The form and spin that it starts from were the lowest at this charge in HSE06, in a search of many sites, shapes and spins in our DFT code, on an earlier build, in which this charge is stable for some Fermi levels. That leaves out states whose carrier spreads into the host's bands. Such a search misses a lower form in about 4% of cases. r²SCAN relaxed that start, and moved the light atom (C#1) by ±0.02 Å along three axes. The other force constants began as the perfect supercell's in r²SCAN, with guessed springs for new bonds. Those that a local mode needs were then calculated, by further moves along it, until at least 95% of it lay along calculated moves. That analysis is by our own code. To compare methods, the screened hybrid HSE06 and the GGAs PBEsol and RPBE were each set to relax the defect in that cell, and to move it there along the highest of those modes, up to three (only the highest of a degenerate set), allowing for a small change in their shape. All keep that one lattice. Each method's own would change its values. There is no dispersion term, spin–orbit coupling, temperature or zero-point expansion of the lattice.", "lab_check": "For modes of heavier atoms, r²SCAN passed a check against 45 measured lines in semiconductors, with none in an oxide. It found no mode for one. Its harmonic values of the rest were 2.0% off on average and 9% at worst, and its changes between defects in one host were 8% off, with the right sign in 269 of the 270 that were over 3%. HSE06 was about 2% off, and PBEsol and RPBE 3 to 4% too low. Over both H and heavier atoms, 45 isotope shifts were 4.6% off. Most of the measured lines were read in abstracts, reviews and tables, and no mode in a gap of the host's bands was among them.", "known_error": "In 95 defects in oxides, nitrides and other crystals with wide gaps, a cell of about twice this size changed local modes by 0.5% on average and 2.6% at most, but for one that relaxed otherwise. A 2×2×2 k-mesh changed those of about 120 defects by 0.2% on average and 3% at most. Harder PAW files at 950 eV changed 115 defects' modes by 0.5% on average and 7% at most. Moving every atom changed three defects' by at most 0.2%. A mode near a band's edge can count as local in one cell and not in another, and one can be missed if it's weakly localised, above all in a gap, or if it lies mostly on a displaced neighbour. Under 1,000 cm⁻¹ HSE06's values, which come from its forces, are now and then rough. ", "definitions": "A local mode here lies outside the perfect crystal's phonon bands (over 1% above their top, or in a gap and 2.5% clear of them), and has at least 30% of its kinetic energy on the light atoms and their neighbours. The defect's other atoms may have modes of their own, which are given apart, and only where they were calculated and lie over 2% above the bands. The point group is that of the atoms within about 3 Å of the defect, to 0.05 Å. Modes that it makes degenerate are given as one, at their mean, since the cell's shape and its k-points can split them, and can lower the point group too. Wavenumbers are harmonic unless they're called anharmonic, and are for each element's commonest isotope. Whether a mode shows in infrared absorption or Raman scattering isn't calculated. A light atom's force constants and own wavenumbers are with every other atom held, along its three principal axes, and aren't lines of a spectrum. Its quartiles are those of the wavenumbers among which its kinetic energy along that axis is shared once all atoms move. Inside the host's bands these are rough, since they rest mostly on the perfect crystal's force constants, and are no sharp lines. A small v is a vacancy.", "structure_in_r²SCAN": {"shape": "One C lies between the sites, with 2 O at 1.54 to 1.60 Å and 3 Al at 2.01 to 2.13 Å. A 4-fold site of O is empty, 1.03 Å from the C. Of the host's other atoms, these have drawn apart: Al–O from 1.97 to 2.64 Å.", "point_group": "C1", "atoms_Å": {"C#1": "0.000 0.000 0.000", "O#2": "0.884 -0.785 -0.986", "O#3": "-1.113 0.404 -1.076", "Al#4": "-0.613 -1.040 1.603", "Al#5": "-0.505 1.998 -0.079", "Al#6": "1.947 0.667 -0.552"}, "largest_force_left_eV/Å": 0.006}, "electrons_in_r²SCAN": {"net_spin_μB": 0, "least_gap_within_one_spin_at_the_k_point_eV": 4.22, "energies_of_other_net_spins_above_it_unrelaxed_eV": {"2 μB": 3.39}}, "top_of_the_host's_phonon_bands_in_r²SCAN": "877 cm⁻¹, from the force constants of a perfect cell of 190 sites. Those lack the long-range field of the longest longitudinal optical waves, which may lie higher, or in a gap. Without that field a gap among the optical bands can also close, and a mode in it then isn't listed.", "local_modes": [{"r²SCAN_wavenumber_cm⁻¹": 910, "degeneracy": 1, "lies": "4% above the host's phonon bands, but so near them that the longest longitudinal optical waves, which the cell lacks, may reach it", "shares_of_its_kinetic_energy": {"C#1": 0.65, "O#2": 0.09, "Al#4": 0.07, "O#3": 0.05}, "moves_for_a_longest_of_1": {"C#1": "0.37 0.27 -0.89", "O#2": "-0.03 0.14 0.29", "O#3": "-0.06 0.02 0.23", "Al#4": "-0.06 -0.13 0.16", "Al#6": "-0.05 -0.05 -0.05"}, "changes_of_bonds_with_those_moves": {"C#1–O#2": -0.91, "C#1–O#3": -0.51, "C#1–Al#4": 1.18, "C#1–Al#5": -0.19, "C#1–Al#6": -0.7}, "direction_of_C#1's_move": "27° from the c axis", "isotopes_in_r²SCAN": [{"change": "¹³C in place of ¹²C at C#1", "wavenumber_cm⁻¹": 889, "shift_cm⁻¹": -21.5}], "by_method_cm⁻¹": {"r²SCAN": 910, "HSE06": 942, "PBEsol": 904, "RPBE": 899}, "methods'_range_as_%_of_their_mean": 4.7}], "light_atoms_in_r²SCAN": [{"atom": "C#1", "neighbours_Å": {"O#2": 1.54, "O#3": 1.6, "Al#4": 2.007, "Al#5": 2.062, "Al#6": 2.131}, "principal_axes": [{"axis": "0.37 0.49 -0.79", "force_constant_eV/Å²": 29.8, "own_wavenumber_cm⁻¹": 821, "quartiles_cm⁻¹": [790, 910, 910]}, {"axis": "0.12 -0.87 -0.48", "force_constant_eV/Å²": 21.1, "own_wavenumber_cm⁻¹": 691, "quartiles_cm⁻¹": [500, 760, 790]}, {"axis": "0.92 -0.09 0.38", "force_constant_eV/Å²": 14.5, "own_wavenumber_cm⁻¹": 573, "quartiles_cm⁻¹": [400, 630, 680]}]}], "bonds_by_method_Å": {"mean from C#1 to O#2 and O#3": {"r²SCAN": 1.57, "HSE06": 1.539, "PBEsol": 1.55, "RPBE": 1.572}}, "host_crystal": {"primitive_cell_Å": ["-4.7596 0.0000 0.0000", "2.3798 -4.1219 0.0000", "-2.3798 1.3740 4.3321"], "supercell_matrices": {"80 sites": [[-2, -2, 0], [-2, 0, 0], [0, 0, -2]]}}, "run_times": ["r²SCAN relaxation, force constants and local modes, in VASP, in the small cell (80 atoms): 1,218 s on 16 vCPUs (AMD EPYC).", "HSE06 relaxation and displacements, in VASP, in the small cell (80 atoms): 1,181 s on 16 vCPUs (AMD EPYC).", "PBEsol relaxation and displacements, in VASP, in the small cell (80 atoms): 133 s on 16 vCPUs (AMD EPYC).", "RPBE relaxation and displacements, in VASP, in the small cell (80 atoms): 284 s on 16 vCPUs (AMD EPYC).", "r²SCAN single point at another spin, in VASP, in the small cell (80 atoms): 90 s on 16 vCPUs (AMD EPYC)."]}